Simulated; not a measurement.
{"step": "SiClF* → SiCl* + F*", "face": "CoSi₂(111)", "method": "r²SCAN+rVV10 single points in two plane-wave PAW programs, our DFT code and VASP 6.6.1 (at 600 eV, mostly on its GW or hard potentials, with real-space projectors and from a rough start in RPBE), on a saddle and the minima on its two sides, as rev-vdW-DF2 made them from a learned potential's path. They share the slab of 108 atoms, the k-mesh and the smearing. Both values are without spin, so that they can be compared. rev-vdW-DF2 found no moment at the saddle, though r²SCAN may have a lower, magnetic state. The minima needn't be the lowest states of the reactants and products, and a star marks what is adsorbed. This tests the programs, and says nothing of the functional's own error.", "bonded": {"before": "Si to 1 Co and 1 Si", "top": "F to 1 Si; Si to 1 Co and 3 Si", "after": "F to 1 Si; Si to 1 Co and 2 Si"}, "top_above_the_minimum_before_it_eV": {"our DFT code": 1.011, "VASP": 1.01, "difference": "0.001 eV, 0.1% of their mean size"}, "top_above_the_minimum_after_it_eV": {"our DFT code": 0.228, "VASP": 0.232, "difference": "0.004 eV, 1.7% of their mean size"}, "run_times": ["r²SCAN+rVV10 single point on a slab in our DFT code, with a search for lower electronic states, 3 runs (111 atoms): 234 to 583 s each on 16 vCPUs (AMD EPYC, Intel Xeon)."]}